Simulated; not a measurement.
{"formula": "SrAl2(P2O7)2", "space_group": "P-1", "property": "Bader charges", "method": {"name": "r²SCAN, with Bader's analysis of the density", "program": "our DFT code", "known_error": "In our tests on over 100 crystals, our DFT code's and VASP's mean charges of an element differed by 0.01 e in the median, and by about 0.3 e at most, in perchlorates, where our DFT code's match a calculation with all the electrons."}, "notes": ["A Bader charge is not an oxidation state: in a salt it's usually smaller, and in an alloy it also counts how the atoms share the space.", "Our own script averages the atoms' charges, and gives any maximum of the density on a bond between two like atoms of a non-metal or metalloid to those atoms.", "The remaining notes are on the crystal's structure and ground state.", "The gap in r²SCAN is typically 20 to 30% too narrow, by our tests."], "structure": {"cell": {"a": 4.694, "b": 6.964, "c": 7.624, "alpha": 89.66, "beta": 87.01, "gamma": 74.29}, "sites": [["Sr", "1a", 0, 0, 0], ["Al", "1b", 0, 0, 0.5], ["Al", "1e", 0.5, 0.5, 0], ["P", "2i", 0.0257, 0.3796, 0.2474], ["P", "2i", 0.3875, 0.2333, 0.6946], ["O", "2i", 0.0937, 0.1845, 0.3436], ["O", "2i", 0.1407, 0.6434, 0.916], ["O", "2i", 0.1803, 0.0976, 0.6953], ["O", "2i", 0.1987, 0.451, 0.6364], ["O", "2i", 0.3023, 0.442, 0.2011], ["O", "2i", 0.358, 0.8205, 0.4378], ["O", "2i", 0.4762, 0.2502, 0.8851]], "relaxed_in": "r²SCAN", "starting_structure": "a guess, made by putting other elements into another crystal's structure, and relaxing or resizing it with learned potentials"}, "values": {"mean_charges_e": {"Sr": 1.72, "Al": 2.63, "P": 3.9, "O": -1.61}, "mean_basin_volumes_Å3": {"Sr": 17.8, "Al": 3.2, "P": 2.7, "O": 14.6}}, "ground_state": {"method": "r²SCAN", "program": "our DFT code", "energy_above_hull_meV_per_atom": 0, "magnetic_order": "none"}, "run_times": {"this_property": ["Our DFT code, r²SCAN single point with Bader charges (21 atoms, 180 k-points): 16 s on 16 vCPUs (AMD EPYC)."]}}